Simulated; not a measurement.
{"solid": "MoOF4", "about": "A crystal that was tested as a rival to conductors in their atomic layer deposition. It may be unstable, or no solid at these temperatures. It was relaxed from 2 structures of databases, of which the lowest goes on, with no shaking. At least one start is another compound's, with an element replaced. No other forms were searched, so this needn't be the lowest or the usual one.", "method": "Plane-wave PAW DFT, with no Hubbard U or spin–orbit coupling. rev-vdW-DF2 made the structures, and the other functionals are single points on those. Each energy had a search for lower electronic states, and is extrapolated to no smearing. optB88-vdW is close kin to rev-vdW-DF2, so their agreement shows little, and RPBE has no dispersion, which leaves layered and molecular crystals strained or unbound. Every functional's thermal terms come from rev-vdW-DF2's harmonic phonons (by phonopy), at a fixed volume, with no electronic, magnetic or configurational entropy. Melting, sublimation and other changes of phase are ignored.", "lab_check": "This sort of solid hasn't been checked against measurements here.", "formation_in_eV_an_atom": {"from": "solid Mo and O₂ as an ideal gas at 1 bar and F₂ as an ideal gas at 1 bar", "static_energy": {"rev-vdW-DF2": -2.518, "r²SCAN+rVV10": -2.635, "optB88-vdW": -2.594, "RPBE": -2.382}, "agreement_on_that": "The methods agree on the sign, and range over 0.25 eV an atom, or 10% of their mean.", "enthalpy_at_298_K": {"rev-vdW-DF2": -2.498, "r²SCAN+rVV10": -2.615, "optB88-vdW": -2.574, "RPBE": -2.362}, "free_energy_at_200_°C": {"rev-vdW-DF2": -2.192, "r²SCAN+rVV10": -2.309, "optB88-vdW": -2.268, "RPBE": -2.056}, "free_energy_at_300_°C": {"rev-vdW-DF2": -2.129, "r²SCAN+rVV10": -2.246, "optB88-vdW": -2.205, "RPBE": -1.993}, "free_energy_at_400_°C": {"rev-vdW-DF2": -2.067, "r²SCAN+rVV10": -2.184, "optB88-vdW": -2.143, "RPBE": -1.931}}, "in_rev-vdW-DF2": {"space_group": "P2_1/c (14)", "volume_in_Å³_an_atom": 15.32, "shortest_distances_in_Å": {"F–F": 2.538, "F–Mo": 1.84, "F–O": 2.703, "Mo–O": 1.661, "O–O": 2.997}, "structure": {"cell": {"a_Å": 5.474, "b_Å": 17.094, "c_Å": 7.862, "alpha": 90.0, "beta": 91.257, "gamma": 90.0}, "fractional_positions": "Mo 0.7545 0.1439 0.0127; Mo 0.2455 0.6439 0.4873; Mo 0.2455 0.8561 0.9873; Mo 0.7545 0.3561 0.5127; Mo 0.2702 0.1094 0.4057; Mo 0.7298 0.6094 0.0943; Mo 0.7298 0.8906 0.5943; Mo 0.2702 0.3906 0.9057; O 0.5808 0.1414 0.8368; O 0.4192 0.6414 0.6632; O 0.4192 0.8586 0.1632; O 0.5808 0.3586 0.3368; O 0.1127 0.0741 0.5669; O 0.8873 0.5741 0.9331; O 0.8873 0.9259 0.4331; O 0.1127 0.4259 0.0669; F 0.3161 0.2876 0.9700; F 0.6839 0.7876 0.5300; F 0.6839 0.7124 0.0300; F 0.3161 0.2124 0.4700; F 0.2632 0.4733 0.7535; F 0.7368 0.9733 0.7465; F 0.7368 0.5267 0.2465; F 0.2632 0.0267 0.2535; F 0.5847 0.4168 0.9732; F 0.4153 0.9168 0.5268; F 0.4153 0.5832 0.0268; F 0.5847 0.0832 0.4732; F 0.0050 0.3501 0.7647; F 0.9950 0.8501 0.7353; F 0.9950 0.6499 0.2353; F 0.0050 0.1499 0.2647; F 0.8119 0.2501 0.5411; F 0.1881 0.7501 0.9589; F 0.1881 0.7499 0.4589; F 0.8119 0.2499 0.0411; F 0.7487 0.4587 0.5873; F 0.2513 0.9587 0.9127; F 0.2513 0.5413 0.4127; F 0.7487 0.0413 0.0873; F 0.0598 0.3700 0.4241; F 0.9402 0.8700 0.0759; F 0.9402 0.6300 0.5759; F 0.0598 0.1300 0.9241; F 0.5025 0.3403 0.6794; F 0.4975 0.8403 0.8206; F 0.4975 0.6597 0.3206; F 0.5025 0.1597 0.1794"}, "other_forms": [{"space_group": "I4 (79)", "higher_by_eV_an_atom": 0.001}], "phonons": {"atoms_in_the_supercell": 96, "highest_in_cm⁻¹_with_no_LO–TO_splitting": 1042, "zero_point_energy_in_eV_an_atom": 0.061, "entropy_at_298_K_in_J/K_a_mole_of_formula_units": 159.6}}, "Kohn–Sham_gap_in_eV_on_the_k-mesh,_which_can_miss_the_band_edges_or_a_crossing": {"rev-vdW-DF2": 3.81, "r²SCAN+rVV10": 4.2, "optB88-vdW": 3.81, "RPBE": 3.86}, "doubts": ["Some of these results are doubtful; see the notes after them."], "notes_on_the_results": {"doubts": ["4.4% of its modes are imaginary, down to 78i cm⁻¹, so either this structure would distort or the supercell or its k-mesh is too small. They count as 50 cm⁻¹, which makes its entropy doubtful."]}, "run_times": ["rev-vdW-DF2 relaxation of a crystal, 2 runs (6 to 48 atoms): 12 to 30 s each on 16 vCPUs (AMD EPYC).", "rev-vdW-DF2 single point, with a search for lower electronic states, 2 runs (6 to 48 atoms): 8 to 25 s each on 16 vCPUs (AMD EPYC).", "r²SCAN+rVV10 single point, with a search for lower electronic states (48 atoms): 46 s on 16 vCPUs (AMD EPYC).", "optB88-vdW single point, with a search for lower electronic states (48 atoms): 24 s on 16 vCPUs (AMD EPYC).", "RPBE single point, with a search for lower electronic states (48 atoms): 25 s on 16 vCPUs (AMD EPYC).", "rev-vdW-DF2 forces for phonopy's finite displacements, in the DFT code (96 atoms): 549 s on 16 vCPUs (AMD EPYC)."]}